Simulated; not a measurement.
{"material": "Cmc2₁ BaMgF₄(010) on P6₃/mmc CaIn₂P₂(10-10)", "family": "junctions of semiconductors and insulators", "design": {"substrate": "CaIn2P2", "film": "BaMgF4", "fit": 1}, "method": "One abrupt interface between two stoichiometric slabs in vacuum, at 0 K, with the film strained to the substrate. Indices are on the axes of each space group's standard setting. Each crystal was relaxed beforehand in r²SCAN+rVV10 in VASP. The learned potential PET-MAD ranked its faces and endings, and with D3 chose the arrangement, and but for magnetic metals and some other magnets set the film's thinning and inner displacements and each slab's far face, which DFT holds as they are. r²SCAN+rVV10 in our DFT code (PAW, 480 eV, dipole correction) relaxed up to 6 Å on each side of the interface, and the same atoms of each slab alone, for up to three pairs of endings. The values are those of the pair with the highest work of separation less the cost of its two cuts, which is the potential's less what the bare slabs gain in DFT. Band edges are those of the unstrained bulk crystals in HSE06, plus any spin–orbit shift from r²SCAN in VASP, lined up by the atoms' potentials in each slab's middle, and followed to the interface along any field there.", "check_against_measurements": {"summary": "The valence offsets were compared with published measurements on 103 pairs, whatever face was measured, and the conduction offsets on 40, many of them derived from measured gaps. They were 0.91 and 0.93 eV off (root mean square). Half of the valence offsets were within 0.38 eV, but 19 missed by over 1 eV, and the worst by 3.9 eV. Sorted afterwards, those with a face that is said to be made neutral by a partly filled plane, or with a warning of a field, did no better than predicting no change, and those with a gap of over 6 eV were about 1.2 eV off. The work and the dipole are unchecked. About a fifth of the library was added after this comparison: most of its magnets, ordered alloys and semimetals, every crystal of over 24 atoms, and those with Pr, Nd or a noble gas.", "properties": {"valence offset": {"bar": "missed, with a mean error in a change of 0.92 eV, against a bar of 0.35 and 1.76 for predicting no change", "least_change_taken_as_resolved": "0.95 eV"}, "conduction offset": {"bar": "missed, with a mean error in a change of 0.70 eV, against a bar of 0.35 and 1.42 for predicting no change", "least_change_taken_as_resolved": "0.95 eV"}}}, "known_limit": "Our DFT code often warns that a k-mesh, which is shifted off Γ, lacks the crystal's symmetry. For 107 bulk crystals with that warning, the HSE06 gaps were within 0.1 eV of VASP's. Its effect on the slabs is untested.", "warnings": ["Nothing tests how far the two crystals would react in time, or whether this interface could be grown. Other faces, endings or oxygen contents can give very different values."], "caution": "Some of these results are doubtful; see the notes after them.", "substrate": {"formula": "CaIn2P2", "space_group": "P6_3/mmc", "lattice_lengths_A": [4.036, 4.036, 17.422], "face": "(10-10)", "cells_in_the_ending": 1, "outer_planes_before_relaxing": "In₂, P₂ at 1.2 Å, Ca₂ at 2.3 Å", "on_the_relaxed_bare_face": "each element's outermost atom lies at a depth of 0.0 Å for In, 0.5 Å for P and 1.9 Å for Ca", "hse06_gap_eV": 1.14, "r2scan_rvv10_gap_without_spin_orbit_coupling_eV": 0.86, "spin_orbit_coupling_included": true, "bare_ionisation_energy_eV": 3.31, "bare_electron_affinity_eV": 2.17}, "film": {"formula": "BaMgF4", "space_group": "Cmc2_1", "lattice_lengths_A": [4.108, 14.245, 5.765], "face": "(010)", "cells_in_the_ending": 1, "outer_planes_before_relaxing": "F, F at 0.4 Å, Ba at 0.7 Å, MgF at 1.6 Å", "on_the_relaxed_bare_face": "each element's outermost atom lies at a depth of 0.0 Å for F, 0.9 Å for Ba and 1.4 Å for Mg", "note": "The lattice lengths are the unstrained crystal's, and the bare levels the strained film's.", "hse06_gap_eV": 9.46, "r2scan_rvv10_gap_without_spin_orbit_coupling_eV": 8.11, "spin_orbit_coupling_included": true, "bare_ionisation_energy_eV": 10.22, "bare_electron_affinity_eV": 0.75}, "fit": "3 cells of BaMgF₄(010) on 1 of CaIn₂P₂(10-10), with [100] along [1-210], in 70.3 Å² and 178 atoms; the film is strained by +0.7% and −1.8% in the plane and +0.5% along its normal", "values": {"valence_offset_eV": -7.6, "conduction_offset_eV": 0.73, "work_of_separation_J_per_m2": 0.39, "shortest_distance_across_A": 2.29, "interface_dipole_eV": -0.69, "alignment": "straddling (type I), with the lower conduction edge in CaIn₂P₂ and the higher valence edge in CaIn₂P₂"}, "standard_errors": {}, "definitions": {"valence_offset_eV": "The film's valence edge less the substrate's.", "conduction_offset_eV": "The film's conduction edge less the substrate's.", "work_of_separation_J_per_m2": "The energy to part the interface into two relaxed slabs, with the film still strained.", "shortest_distance_across_A": "The shortest distance between an atom of the substrate and one of the film.", "interface_dipole_eV": "How far joining raises the film's levels against the substrate's, from where a common vacuum level puts them."}, "search": ["the learned potential PET-MAD, with D3's dispersion, relaxed 32 placings, and has a work of separation of 0.51 J/m² for this one", "CaIn₂P₂ ends, before relaxing and in one cell of its face, in In₂, P₂ at 1.2 Å, Ca₂ at 2.3 Å", "BaMgF₄ ends, before relaxing and in one cell of its face, in F, F at 0.4 Å, Ba at 0.7 Å, MgF at 1.6 Å"], "other_endings": [], "bonding": "shortest distance across 2.29 Å (F–In, the film's atom first); contacts within 1.17 times their covalent radii and 0.7 Å of both atoms' shortest: F–In 1.4 per nm² at 2.29 Å, Ba–P 2.8 per nm² at 3.39–3.51 Å", "structure": {"cell_A": [[4.036, 0.0, 0.0], [0.0, 17.422, 0.0], [0.0, 0.0, 60.48]], "symbols": "In In P P Ca Ca In In P P In In P P Ca Ca In In P P In In P P Ca Ca In In P P In In P P Ca Ca In In P P In In P P Ca Ca In In P P In In P P Ca Ca In In P P In In P P Ca Ca P P In In F F Ba Mg F F F F Mg Ba F F F F Ba Mg F F F F Mg Ba F F F F Ba Mg F F F F Mg Ba F F F F Ba Mg F F F F Mg Ba F F F F Ba Mg F F F F Mg Ba F F F F Ba Mg F F F F Mg Ba F F F F Ba Mg F F F F Mg Ba F F F F Ba Mg F F F F Mg Ba F F F F Ba Mg F F F F Mg Ba F F", "substrate_atoms": 70, "positions_from_the_learned_potential_A": [[4.04, 14.46, 6.94], [4.03, 11.68, 6.96], [2.02, 10.34, 7.65], [2.02, 15.81, 7.64], [4.03, 0.17, 8.98], [4.03, 8.54, 8.98], [2.02, 14.47, 10.02], [2.02, 11.67, 10.03], [2.02, 6.94, 10.0], [2.01, 1.78, 10.01], [4.03, 2.98, 11.1], [4.03, 5.74, 11.09], [4.03, 10.52, 11.17], [4.03, 15.62, 11.17], [2.02, 0.08, 12.34], [2.02, 8.63, 12.34], [4.04, 14.46, 13.52], [4.04, 11.68, 13.52], [4.04, 6.92, 13.52], [4.04, 1.79, 13.52], [2.02, 2.97, 14.68], [2.02, 5.75, 14.68], [2.02, 10.5, 14.68], [2.02, 15.63, 14.68], [4.04, 0.0, 15.85], [4.04, 8.71, 15.85], [2.02, 14.46, 17.01], [2.02, 11.68, 17.01], [2.02, 6.92, 17.01], [2.02, 1.79, 17.01], [0.0, 2.97, 18.18], [0.0, 5.75, 18.18], [0.0, 10.5, 18.18], [0.0, 15.63, 18.18], [2.02, 0.0, 19.34], [2.02, 8.71, 19.34], [4.04, 14.46, 20.51], [4.04, 11.68, 20.51], [4.04, 6.92, 20.51], [4.04, 1.79, 20.51], [2.02, 2.97, 21.67], [2.02, 5.75, 21.67], [2.02, 10.5, 21.67], [2.02, 15.63, 21.67], [4.04, 0.0, 22.84], [4.04, 8.71, 22.84], [2.02, 14.46, 24.0], [2.02, 11.68, 24.0], [2.02, 6.92, 24.0], [2.02, 1.79, 24.0], [0.0, 2.97, 25.16], [0.0, 5.75, 25.16], [0.0, 10.5, 25.16], [0.0, 15.63, 25.16], [2.01, 17.34, 26.36], [2.02, 8.79, 26.35], [4.03, 14.45, 27.58], [4.03, 11.69, 27.58], [0.0, 6.93, 27.49], [4.03, 1.78, 27.5], [2.01, 2.95, 28.62], [2.02, 5.77, 28.61], [2.02, 10.51, 28.67], [2.01, 15.62, 28.68], [4.03, 17.18, 29.8], [4.03, 8.94, 29.77], [2.02, 7.12, 30.97], [2.01, 1.58, 30.98], [4.03, 3.0, 31.5], [0.0, 5.7, 31.46], [4.03, 8.53, 53.54], [4.03, 11.45, 53.17], [2.01, 9.96, 52.67], [4.03, 7.23, 52.09], [2.01, 7.27, 51.91], [4.03, 8.96, 51.01], [4.03, 11.91, 50.46], [2.01, 10.2, 49.63], [4.03, 10.17, 49.49], [2.01, 7.08, 48.65], [4.03, 8.65, 48.3], [4.03, 11.34, 47.92], [2.01, 8.43, 46.39], [2.01, 11.56, 46.01], [4.03, 9.98, 45.66], [2.01, 7.27, 44.82], [4.03, 7.3, 44.7], [2.01, 9.03, 43.9], [2.01, 11.93, 43.25], [4.03, 10.2, 42.45], [2.01, 10.17, 42.33], [4.03, 7.08, 41.49], [2.01, 8.65, 41.14], [2.01, 11.34, 40.77], [4.03, 8.43, 39.23], [4.03, 11.56, 38.85], [2.01, 10.0, 38.55], [4.03, 7.26, 37.7], [2.01, 7.31, 37.53], [4.03, 8.9, 36.55], [4.03, 11.83, 36.16], [2.01, 10.18, 35.17], [4.03, 10.21, 35.0], [2.01, 7.33, 34.67], [4.03, 8.67, 33.85], [4.03, 11.55, 33.61], [4.03, 2.72, 53.54], [4.03, 5.64, 53.17], [2.01, 4.15, 52.67], [4.03, 1.42, 52.09], [2.01, 1.46, 51.91], [4.03, 3.15, 51.01], [4.03, 6.1, 50.46], [2.01, 4.39, 49.63], [4.03, 4.36, 49.49], [2.01, 1.27, 48.65], [4.03, 2.85, 48.3], [4.03, 5.53, 47.92], [2.01, 2.62, 46.39], [2.01, 5.75, 46.01], [4.03, 4.17, 45.66], [2.01, 1.46, 44.82], [4.03, 1.49, 44.7], [2.01, 3.22, 43.9], [2.01, 6.13, 43.25], [4.03, 4.4, 42.45], [2.01, 4.36, 42.33], [4.03, 1.27, 41.49], [2.01, 2.85, 41.14], [2.01, 5.53, 40.77], [4.03, 2.62, 39.23], [4.03, 5.75, 38.85], [2.01, 4.16, 38.58], [4.03, 1.44, 37.68], [2.01, 1.49, 37.51], [4.03, 3.1, 36.58], [4.03, 6.03, 36.18], [2.01, 4.4, 35.14], [4.03, 4.38, 35.1], [2.01, 1.27, 34.57], [4.03, 2.88, 33.82], [4.03, 5.78, 33.68], [4.03, 14.33, 53.54], [4.03, 17.26, 53.17], [2.01, 15.77, 52.67], [4.03, 13.04, 52.09], [2.01, 13.07, 51.91], [4.03, 14.77, 51.01], [4.03, 0.29, 50.46], [2.01, 16.01, 49.63], [4.03, 15.97, 49.49], [2.01, 12.89, 48.65], [4.03, 14.46, 48.3], [4.03, 17.14, 47.92], [2.01, 14.24, 46.39], [2.01, 17.36, 46.01], [4.03, 15.79, 45.66], [2.01, 13.07, 44.82], [4.03, 13.11, 44.7], [2.01, 14.84, 43.9], [2.01, 0.32, 43.25], [4.03, 16.01, 42.45], [2.01, 15.98, 42.33], [4.03, 12.89, 41.49], [2.01, 14.46, 41.14], [2.01, 17.14, 40.77], [4.03, 14.24, 39.23], [4.03, 17.36, 38.85], [2.01, 15.78, 38.56], [4.03, 13.06, 37.67], [2.01, 13.1, 37.51], [4.03, 14.74, 36.6], [4.03, 0.21, 36.15], [2.01, 15.98, 35.17], [4.03, 15.95, 35.02], [2.01, 12.97, 34.54], [4.03, 14.43, 33.86], [4.03, 17.32, 33.62]], "relaxed_positions_A": [[4.04, 14.46, 6.94], [4.03, 11.68, 6.96], [2.02, 10.34, 7.65], [2.02, 15.81, 7.64], [4.03, 0.17, 8.98], [4.03, 8.54, 8.98], [2.02, 14.47, 10.02], [2.02, 11.67, 10.03], [2.02, 6.94, 10.0], [2.01, 1.78, 10.01], [4.03, 2.98, 11.1], [4.03, 5.74, 11.09], [4.03, 10.52, 11.17], [4.03, 15.62, 11.17], [2.02, 0.08, 12.34], [2.02, 8.63, 12.34], [4.04, 14.46, 13.52], [4.04, 11.68, 13.52], [4.04, 6.92, 13.52], [4.04, 1.79, 13.52], [2.02, 2.97, 14.68], [2.02, 5.75, 14.68], [2.02, 10.5, 14.68], [2.02, 15.63, 14.68], [4.04, 0.0, 15.85], [4.04, 8.71, 15.85], [2.02, 14.46, 17.01], [2.02, 11.68, 17.01], [2.02, 6.92, 17.01], [2.02, 1.79, 17.01], [0.0, 2.97, 18.18], [0.0, 5.75, 18.18], [0.0, 10.5, 18.18], [0.0, 15.63, 18.18], [2.02, 0.0, 19.34], [2.02, 8.71, 19.34], [4.04, 14.46, 20.51], [4.04, 11.68, 20.51], [4.04, 6.92, 20.51], [4.04, 1.79, 20.51], [2.02, 2.97, 21.67], [2.02, 5.75, 21.67], [2.02, 10.5, 21.67], [2.02, 15.63, 21.67], [4.04, 0.0, 22.84], [4.04, 8.71, 22.84], [2.02, 14.46, 24.0], [2.02, 11.68, 24.0], [2.02, 6.92, 24.0], [2.02, 1.79, 24.0], [0.0, 2.97, 25.16], [0.0, 5.75, 25.16], [0.0, 10.5, 25.16], [0.0, 15.63, 25.16], [2.02, 17.31, 26.33], [2.02, 8.82, 26.33], [4.04, 14.45, 27.55], [4.04, 11.68, 27.56], [-0.0, 6.94, 27.52], [4.03, 1.78, 27.53], [2.02, 2.94, 28.61], [2.02, 5.79, 28.61], [2.02, 10.52, 28.69], [2.02, 15.6, 28.7], [4.03, 17.18, 29.72], [4.03, 8.94, 29.71], [2.02, 7.16, 31.06], [2.02, 1.54, 31.05], [4.03, 2.99, 31.44], [-0.0, 5.7, 31.42], [4.03, 8.55, 53.56], [4.03, 11.47, 53.19], [2.01, 9.98, 52.7], [4.03, 7.25, 52.12], [2.01, 7.29, 51.94], [4.03, 8.98, 51.04], [4.03, 11.92, 50.48], [2.01, 10.22, 49.66], [4.03, 10.19, 49.51], [2.01, 7.1, 48.67], [4.03, 8.67, 48.33], [4.03, 11.35, 47.95], [2.01, 8.45, 46.41], [2.01, 11.58, 46.04], [4.03, 10.0, 45.69], [2.01, 7.29, 44.85], [4.03, 7.32, 44.73], [2.01, 9.05, 43.93], [2.01, 11.95, 43.28], [4.03, 10.22, 42.48], [2.01, 10.19, 42.36], [4.03, 7.1, 41.52], [2.01, 8.67, 41.17], [2.01, 11.35, 40.79], [4.03, 8.45, 39.25], [4.03, 11.58, 38.88], [2.01, 10.02, 38.51], [4.03, 7.28, 37.71], [2.01, 7.33, 37.57], [4.03, 9.01, 36.7], [4.03, 11.9, 36.13], [2.01, 10.19, 35.27], [4.03, 10.2, 35.08], [2.01, 7.23, 34.57], [4.03, 8.62, 34.0], [4.03, 11.43, 33.6], [4.03, 2.74, 53.56], [4.03, 5.66, 53.19], [2.01, 4.17, 52.7], [4.03, 1.44, 52.12], [2.01, 1.48, 51.94], [4.03, 3.17, 51.04], [4.03, 6.12, 50.48], [2.01, 4.41, 49.66], [4.03, 4.38, 49.51], [2.01, 1.29, 48.67], [4.03, 2.87, 48.33], [4.03, 5.55, 47.95], [2.01, 2.64, 46.41], [2.01, 5.77, 46.04], [4.03, 4.19, 45.69], [2.01, 1.48, 44.85], [4.03, 1.51, 44.73], [2.01, 3.24, 43.93], [2.01, 6.15, 43.28], [4.03, 4.42, 42.48], [2.01, 4.38, 42.36], [4.03, 1.29, 41.52], [2.01, 2.87, 41.17], [2.01, 5.55, 40.79], [4.03, 2.64, 39.25], [4.03, 5.77, 38.88], [2.01, 4.18, 38.53], [4.03, 1.46, 37.69], [2.01, 1.51, 37.56], [4.03, 3.21, 36.72], [4.03, 6.09, 36.19], [2.01, 4.43, 35.27], [4.03, 4.37, 35.15], [2.01, 1.2, 34.42], [4.03, 2.84, 33.96], [4.03, 5.69, 33.7], [4.03, 14.35, 53.56], [4.03, 17.28, 53.19], [2.01, 15.79, 52.7], [4.03, 13.06, 52.12], [2.01, 13.09, 51.94], [4.03, 14.79, 51.04], [4.03, 0.31, 50.48], [2.01, 16.03, 49.66], [4.03, 15.99, 49.51], [2.01, 12.9, 48.67], [4.03, 14.48, 48.33], [4.03, 17.16, 47.95], [2.01, 14.26, 46.41], [2.01, 17.38, 46.04], [4.03, 15.81, 45.69], [2.01, 13.09, 44.85], [4.03, 13.13, 44.73], [2.01, 14.86, 43.93], [2.01, 0.34, 43.28], [4.03, 16.03, 42.48], [2.01, 16.0, 42.36], [4.03, 12.9, 41.52], [2.01, 14.48, 41.17], [2.01, 17.16, 40.79], [4.03, 14.26, 39.25], [4.03, 17.38, 38.88], [2.01, 15.81, 38.51], [4.03, 13.09, 37.68], [2.01, 13.11, 37.56], [4.03, 14.84, 36.74], [4.03, 0.27, 36.15], [2.01, 15.99, 35.27], [4.03, 15.95, 35.1], [2.01, 12.88, 34.35], [4.03, 14.38, 34.01], [4.03, 17.22, 33.63]], "largest_force_eV_per_A": 0.044}, "notes_on_the_results": {"warnings": ["Alone, the slab of CaIn₂P₂ has states deep in its gap, as a face that isn't fully reconstructed does. Its bare levels, the dipole and the work may therefore be far from a real surface's, and so may the line-up where the crystals hardly bond.", "The joined cell has next to no gap in r²SCAN, so the offsets depend on how the states there are filled."]}, "run_times": ["structure search with the learned potential PET-MAD and D3 (178 atoms): 312 s on 16 vCPUs (Intel Xeon).", "r²SCAN+rVV10 potentials and edges of a bulk crystal in our DFT code, 2 runs (10 to 12 atoms): 6 to 14 s each on 16 vCPUs (AMD EPYC, Intel Xeon).", "HSE06 band edges of a bulk crystal in our DFT code, 2 runs (10 to 12 atoms): 13 s each on 16 vCPUs (AMD EPYC, Intel Xeon).", "r²SCAN+rVV10 relaxation of a slab in our DFT code, 3 runs (70 to 178 atoms): 111 to 1,452 s each on 16 vCPUs (Intel Xeon).", "r²SCAN+rVV10 single point of a slab in our DFT code, 3 runs (70 to 178 atoms): 85 to 407 s each on 16 vCPUs (Intel Xeon)."]}